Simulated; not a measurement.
{"subject": "Diffusion of Sb in place of Si, with one Si vacancy, along the (103)[010] symmetric tilt boundary of MoSi2 (C11b)", "series": ["Vacancies, alone or with a guest, diffusing along the (103)[010] symmetric tilt boundary of MoSi2 (C11b), in which the moving element changes", "Diffusion of Sb in place of Si, with one Si vacancy, along grain boundaries of MoSi2 (C11b), in which the boundary changes"], "method": "Plane-wave PAW r²SCAN, at a cutoff of 450 eV, with no spin–orbit coupling, zero-point energy, tunnelling or entropy. The periodic cell has 180 sites and one defect, 10.1 Å from its images. Its size is fixed, as are the atoms at its second boundary, 12.1 Å away. The perfect crystal's cell has 81 sites, and meshes that are about as dense. The perfect crystal's lowest form was also relaxed in r²SCAN in a cell of 432 sites. That changes its lowest energy by -0.36 eV in r²SCAN, -0.29 eV in PBEsol and -0.30 eV in RPBE, and the segregation energies count from there. The perfect crystal's barriers are still the smaller cell's. A learned potential proposed the defect's forms and the hops between them, some of several atoms at once, within about 4.5 Å of the boundary. An optimiser of ours then relaxed on r²SCAN's forces the forms that might be lowest, and the forms and saddles of the lowest routes, aiming at 0.03 eV/Å, on 4 k-points and with a Gaussian smearing of 0.25 eV. Those runs had no spin. It passed by those of the host's hops that the potential, corrected by the case's DFT results, put about 0.3 eV or more under their route's top. Hops in which atoms pass from site to site in a ring round the cell, or that take an antisite about half its width from the rest of the defect, were left out. Each relaxed hop was traced from end to end, in steps that move no atom by more than about 1 Å, so a short one may have no points but its ends and its top. No frequencies were calculated. Each energy is a single point on 24 k-points, with a search for lower electronic states, extrapolated from a smearing of 0.15 eV. There the program solves a few k-points and interpolates to the rest, and the search's trials take a coarser mesh. The other methods are such single points on r²SCAN's deciding structures, on 24 k-points, scaled to their own volume of MoSi2: PBEsol (300 eV, lengths × 0.9978) and RPBE (300 eV, lengths × 1.0101). Lengths, charges and moments are r²SCAN's. A route is a chain of hops that carries Sb on without end, at least partly along the named direction, and its migration barrier is its highest point over that defect's lowest form. A guest and its vacancy or extra atom travel together, within about half the cell's width, so routes on which they part are left out. Of the host's atoms only Si was sent from site to site, so forms and routes with antisites weren't sought, though any that turned up count. They could raise or lower the barrier. Each migration barrier counts from the lowest state in its own cell, so where the boundary binds the mover it can have a higher one than the crystal and still carry more.", "known_errors": "In random cases without a gap, a second search, twice as hard and on another potential, changed the easiest direction's value by 0.03 eV on average (2% of the mean value), and by over 0.1 eV in 4 of 32, and the other direction's by 0.02 eV on average (1% of the mean value), and by over 0.1 eV in 3 of 32. In tests, mostly of metals' grain boundaries, a new search in a cell of about twice the area changed the easiest direction's value by 0.15 eV on average (8% of the mean value), and by over 0.1 eV in 7 of 12, and the other direction's by 0.13 eV on average (6% of the mean value), and by over 0.1 eV in 3 of 11. One ordered boundary or interface at 0 K isn't a real one, which is more disordered and has many routes. In MoSi2 and WSi2 a defect's energy can converge slowly with the cell's size. So a weak binding's sign may differ at a lower coverage. ", "lab_check": "Too few measurements could be compared to pass or fail our migration barriers in conducting compounds. The mean error of r²SCAN was 1.56 eV for 3 loosely measured activation energies of guests in films of TiN (205% of their size, with all of ours too high). Such measurements disagree widely, and a film may have open gaps between its grains.", "clean_boundary": {"method": "r²SCAN", "crystal": "C11b", "disorientation_deg": 78.4, "energy_J_m2": 0.788, "excess_volume_A": -0.0, "work_of_separation_J_m2": 4.03, "roomiest_hole_radius_A": 1.75, "roomiest_hole_radius_in_the_bulk_A": 1.73, "repeat_in_coincidence_cells": 1, "found_by": "A search of 3,470 trials on interatomic potentials, ranked by the learned PET-MAD, varied the grains' slide, the boundary's number of atoms and its repeat, at the crystal's composition. r²SCAN relaxed the lowest candidates, and this is the lowest of those that ended soundly, or the simplest that ties with it."}, "in_the_perfect_crystal": [{"defect": "Sb in place of Si, with one Si vacancy", "searched": {"PET-MAD": {"starts": 42, "forms": 11, "paths": 18}, "r²SCAN": {"forms": 3, "paths": 2}}, "forms": [{"form": "A", "Sb": {"neighbours_A": {"Mo": [2.64, 2.64, 2.64, 2.64, 2.77], "Si": [2.78, 2.78, 2.78, 2.78, 3.22, 3.22, 3.22, 3.22]}, "next_atom_beyond_those_A": 3.99, "Voronoi_volume_A3": 16.2, "from_the_nearest_Si_site_A": 0.15, "Bader_charge_e": -0.09}, "emptiest_Si_site_before_it_was_emptied": {"neighbours_A": {"Si": [2.58, 2.63, 2.63, 2.63, 2.63, 3.2, 3.2, 3.2, 3.2], "Mo": [2.6, 2.6, 2.6, 2.6, 2.62]}, "next_atom_beyond_those_A": 4.11, "Voronoi_volume_A3": 13.4}, "nearest_atom_to_that_site_now_A": 2.42, "Sb_to_that_A": 2.42, "over_the_lowest_form_eV": {"r²SCAN": 0.0}}, {"form": "B", "Sb": {"neighbours_A": {"Mo": [2.6, 2.62, 2.72, 2.72, 2.86], "Si": [2.67, 2.67, 2.76, 2.82, 3.02, 3.02, 3.36, 3.36]}, "next_atom_beyond_those_A": 4.0, "Voronoi_volume_A3": 16.2, "from_the_nearest_Si_site_A": 0.24, "Bader_charge_e": -0.0}, "emptiest_Si_site_before_it_was_emptied": {"neighbours_A": {"Si": [2.58, 2.63, 2.63, 2.63, 2.63, 3.2, 3.2, 3.2, 3.2], "Mo": [2.6, 2.6, 2.6, 2.6, 2.62]}, "next_atom_beyond_those_A": 4.11, "Voronoi_volume_A3": 13.4}, "nearest_atom_to_that_site_now_A": 2.38, "Sb_to_that_A": 2.38, "over_the_lowest_form_eV": {"r²SCAN": 0.11}}, {"form": "C", "Sb": {"neighbours_A": {"Mo": [2.65, 2.66, 2.66, 2.7, 2.7], "Si": [2.68, 2.68, 2.7, 2.74, 2.74, 3.22, 3.22, 3.33]}, "next_atom_beyond_those_A": 4.02, "Voronoi_volume_A3": 14.7, "from_the_nearest_Si_site_A": 0.07, "Bader_charge_e": -0.09}, "emptiest_Si_site_before_it_was_emptied": {"neighbours_A": {"Si": [2.58, 2.63, 2.63, 2.63, 2.63, 3.2, 3.2, 3.2, 3.2], "Mo": [2.6, 2.6, 2.6, 2.6, 2.62]}, "next_atom_beyond_those_A": 4.11, "Voronoi_volume_A3": 13.4}, "nearest_atom_to_that_site_now_A": 2.47, "Sb_to_that_A": 3.14, "over_the_lowest_form_eV": {"r²SCAN": 0.6}}], "main_hops": [{"hop": 1, "between_forms": ["B", "B"], "atoms_that_move_A": [["Sb", 2.14]], "Sb_at_the_top": {"neighbours_A": {"Mo": [2.47, 2.47], "Si": [2.72, 2.72, 2.72, 2.72]}, "next_atom_beyond_those_A": 3.22, "Voronoi_volume_A3": 17.8, "Bader_charge_e": 0.09}, "top_over_its_two_ends_eV": {"r²SCAN": [0.73, 0.73]}, "top_over_the_lowest_form_eV": {"r²SCAN": 0.84}}, {"hop": 2, "between_forms": ["B", "C"], "atoms_that_move_A": [["Si", 2.46]], "Si_at_the_top": {"neighbours_A": {"Si": [2.35, 2.46], "Mo": [2.38, 2.46, 2.67], "Sb": [2.8]}, "next_atom_beyond_those_A": 3.03, "Voronoi_volume_A3": 16.4, "Bader_charge_e": -0.01}, "top_over_its_two_ends_eV": {"r²SCAN": [0.85, 0.37]}, "top_over_the_lowest_form_eV": {"r²SCAN": 0.97}}], "lowest_route_in_any_direction": {"hops_in_a_repeat": 10, "repeat_A": 4.53, "highest_hop": 2, "migration_barrier_eV": {"r²SCAN": 0.97, "PBEsol": 0.97, "RPBE": 0.89}}}], "at_the_boundary": [{"defect": "Sb in place of Si, with one Si vacancy", "searched": {"PET-MAD": {"starts": 174, "forms": 146, "paths": 357}, "r²SCAN": {"forms": 39, "paths": 34, "further_tops_looked_at": 17}}, "forms": [{"form": "A", "Sb": {"height_A": 1.91, "neighbours_A": {"Mo": [2.64, 2.64, 2.64, 2.64, 2.77], "Si": [2.76, 2.77, 2.77, 2.77, 3.2, 3.2, 3.21, 3.21]}, "next_atom_beyond_those_A": 3.86, "Voronoi_volume_A3": 16.1, "from_the_nearest_Si_site_A": 0.16, "Bader_charge_e": -0.09}, "emptiest_Si_site_before_it_was_emptied": {"height_A": 0.0, "neighbours_A": {"Si": [2.57, 2.57, 2.69, 2.69, 3.2, 3.2, 3.24, 3.24], "Mo": [2.57, 2.57, 2.58, 2.58, 2.66, 2.66]}, "next_atom_beyond_those_A": 4.03, "Voronoi_volume_A3": 13.4}, "nearest_atom_to_that_site_now_A": 2.41, "Sb_to_that_A": 2.41, "over_the_lowest_form_eV": {"r²SCAN": 0.0}}, {"form": "B", "Sb": {"height_A": 1.84, "neighbours_A": {"Mo": [2.63, 2.63, 2.72, 2.73, 2.82], "Si": [2.67, 2.68, 2.78, 2.79, 3.07, 3.13, 3.31, 3.33]}, "next_atom_beyond_those_A": 3.81, "Voronoi_volume_A3": 16.3, "from_the_nearest_Si_site_A": 0.21, "Bader_charge_e": -0.02}, "emptiest_Si_site_before_it_was_emptied": {"height_A": 0.0, "neighbours_A": {"Mo": [2.58, 2.58, 2.64, 2.64], "Si": [2.58, 2.58, 2.63, 2.63, 2.69, 2.69, 3.17, 3.17, 3.2, 3.2]}, "next_atom_beyond_those_A": 4.03, "Voronoi_volume_A3": 13.5}, "nearest_atom_to_that_site_now_A": 2.37, "Sb_to_that_A": 2.37, "over_the_lowest_form_eV": {"r²SCAN": 0.43}}, {"form": "C", "Sb": {"height_A": 0.18, "neighbours_A": {"Mo": [2.61, 2.65, 2.73, 2.81], "Si": [2.69, 2.69, 2.77, 2.85, 2.87, 2.98, 3.02, 3.3, 3.35]}, "next_atom_beyond_those_A": 3.95, "Voronoi_volume_A3": 16.5, "from_the_nearest_Si_site_A": 0.25, "Bader_charge_e": -0.03}, "emptiest_Si_site_before_it_was_emptied": {"height_A": 2.02, "neighbours_A": {"Si": [2.58, 2.59, 2.62, 2.63, 2.63, 3.2, 3.2, 3.2, 3.24], "Mo": [2.59, 2.61, 2.61, 2.61, 2.63]}, "next_atom_beyond_those_A": 4.04, "Voronoi_volume_A3": 13.3}, "nearest_atom_to_that_site_now_A": 2.33, "Sb_to_that_A": 2.33, "over_the_lowest_form_eV": {"r²SCAN": 0.8}}, {"form": "D", "Sb": {"height_A": 0.18, "neighbours_A": {"Mo": [2.61, 2.65, 2.72, 2.81], "Si": [2.69, 2.69, 2.77, 2.85, 2.87, 2.98, 3.02, 3.3, 3.35]}, "next_atom_beyond_those_A": 3.96, "Voronoi_volume_A3": 16.5, "from_the_nearest_Si_site_A": 0.25, "Bader_charge_e": -0.03}, "emptiest_Si_site_before_it_was_emptied": {"height_A": 2.02, "neighbours_A": {"Si": [2.58, 2.59, 2.62, 2.63, 2.63, 3.2, 3.2, 3.2, 3.24], "Mo": [2.59, 2.61, 2.61, 2.61, 2.63]}, "next_atom_beyond_those_A": 4.04, "Voronoi_volume_A3": 13.3}, "nearest_atom_to_that_site_now_A": 2.38, "Sb_to_that_A": 2.38, "over_the_lowest_form_eV": {"r²SCAN": 0.8}}, {"form": "E", "Sb": {"height_A": 3.89, "neighbours_A": {"Mo": [2.63, 2.64, 2.65, 2.66, 2.79], "Si": [2.78, 2.78, 2.79, 2.79, 3.2, 3.21, 3.21, 3.23]}, "next_atom_beyond_those_A": 3.99, "Voronoi_volume_A3": 16.3, "from_the_nearest_Si_site_A": 0.17, "Bader_charge_e": -0.09}, "emptiest_Si_site_before_it_was_emptied": {"height_A": 2.02, "neighbours_A": {"Si": [2.58, 2.59, 2.62, 2.63, 2.63, 3.2, 3.2, 3.2, 3.24], "Mo": [2.59, 2.61, 2.61, 2.61, 2.63]}, "next_atom_beyond_those_A": 4.04, "Voronoi_volume_A3": 13.3}, "nearest_atom_to_that_site_now_A": 2.42, "Sb_to_that_A": 2.42, "over_the_lowest_form_eV": {"r²SCAN": 0.82}}, {"form": "F", "Sb": {"height_A": 2.15, "neighbours_A": {"Mo": [2.64, 2.64, 2.65, 2.65, 2.77], "Si": [2.78, 2.78, 2.78, 2.78, 3.22, 3.23, 3.23, 3.28]}, "next_atom_beyond_those_A": 3.97, "Voronoi_volume_A3": 16.4, "from_the_nearest_Si_site_A": 0.15, "Bader_charge_e": -0.07}, "emptiest_Si_site_before_it_was_emptied": {"height_A": 4.03, "neighbours_A": {"Mo": [2.59, 2.6, 2.6, 2.62, 2.62], "Si": [2.59, 2.63, 2.63, 2.63, 2.63, 3.19, 3.2, 3.2, 3.2]}, "next_atom_beyond_those_A": 4.11, "Voronoi_volume_A3": 13.4}, "nearest_atom_to_that_site_now_A": 2.45, "Sb_to_that_A": 2.45, "over_the_lowest_form_eV": {"r²SCAN": 1.35}}, {"form": "G", "Sb": {"height_A": 0.05, "neighbours_A": {"Mo": [2.64, 2.64, 2.69, 2.74], "Si": [2.68, 2.7, 2.72, 2.74, 2.78, 2.79, 3.18, 3.2, 3.2]}, "next_atom_beyond_those_A": 3.89, "Voronoi_volume_A3": 14.9, "from_the_nearest_Si_site_A": 0.08, "Bader_charge_e": -0.1}, "emptiest_Si_site_before_it_was_emptied": {"height_A": 2.02, "neighbours_A": {"Si": [2.57, 2.62, 2.62, 2.62, 2.63, 3.17, 3.19, 3.2, 3.2], "Mo": [2.59, 2.59, 2.62, 2.63, 2.63]}, "next_atom_beyond_those_A": 4.04, "Voronoi_volume_A3": 13.3}, "nearest_atom_to_that_site_now_A": 2.43, "Sb_to_that_A": 3.09, "over_the_lowest_form_eV": {"r²SCAN": 1.55}}], "main_hops": [{"hop": 1, "between_forms": ["B", "C"], "atoms_that_move_A": [["Sb", 2.12]], "Sb_at_the_top": {"height_A": 0.96, "neighbours_A": {"Mo": [2.49, 2.51, 2.92], "Si": [2.61, 2.64, 2.86, 2.92]}, "next_atom_beyond_those_A": 3.15, "Voronoi_volume_A3": 18.0, "Bader_charge_e": 0.02}, "top_over_its_two_ends_eV": {"r²SCAN": [1.07, 0.7]}, "top_over_the_lowest_form_eV": {"r²SCAN": 1.5}}, {"hop": 2, "between_forms": ["B", "one that isn't listed"], "atoms_that_move_A": [["Si", 2.29]], "Si_at_the_top": {"height_A": 0.5, "neighbours_A": {"Si": [2.4, 2.67, 2.86, 2.98], "Mo": [2.45, 2.48, 2.58], "Sb": [2.81]}, "next_atom_beyond_those_A": 3.04, "Voronoi_volume_A3": 15.8, "Bader_charge_e": -0.02}, "top_over_the_lowest_form_eV": {"r²SCAN": 1.67}}, {"hop": 3, "between_forms": ["one that isn't listed", "one that isn't listed"], "atoms_that_move_A": [["Si", 2.29]], "Si_at_the_top": {"height_A": 0.51, "neighbours_A": {"Si": [2.4, 2.66, 2.86, 2.98], "Mo": [2.44, 2.48, 2.58], "Sb": [2.83]}, "next_atom_beyond_those_A": 3.05, "Voronoi_volume_A3": 15.9, "Bader_charge_e": -0.02}, "top_over_the_lowest_form_eV": {"r²SCAN": 1.67}}, {"hop": 4, "between_forms": ["C", "G"], "atoms_that_move_A": [["Si", 2.44]], "Si_at_the_top": {"height_A": 2.24, "neighbours_A": {"Si": [2.37, 2.52, 2.97], "Mo": [2.39, 2.52, 2.59], "Sb": [2.76]}, "next_atom_beyond_those_A": 3.05, "Voronoi_volume_A3": 16.1, "Bader_charge_e": 0.01}, "top_over_its_two_ends_eV": {"r²SCAN": [0.96, 0.21]}, "top_over_the_lowest_form_eV": {"r²SCAN": 1.75}}, {"hop": 5, "between_forms": ["G", "D"], "atoms_that_move_A": [["Si", 2.46]], "Si_at_the_top": {"height_A": 2.24, "neighbours_A": {"Si": [2.37, 2.52], "Mo": [2.39, 2.51, 2.6], "Sb": [2.77]}, "next_atom_beyond_those_A": 2.98, "Voronoi_volume_A3": 16.1, "Bader_charge_e": 0.01}, "top_over_its_two_ends_eV": {"r²SCAN": [0.22, 0.96]}, "top_over_the_lowest_form_eV": {"r²SCAN": 1.76}}, {"hop": 6, "between_forms": ["one that isn't listed", "one that isn't listed"], "atoms_that_move_A": [["Si", 2.33]], "Si_at_the_top": {"height_A": 2.98, "neighbours_A": {"Mo": [2.36, 2.36], "Si": [2.52, 2.58, 2.61, 2.67]}, "next_atom_beyond_those_A": 3.1, "Voronoi_volume_A3": 16.3, "Bader_charge_e": 0.09}, "top_over_the_lowest_form_eV": {"r²SCAN": 2.62}}, {"hop": 7, "between_forms": ["F", "E"], "atoms_that_move_A": [["Sb", 2.28]], "Sb_at_the_top": {"height_A": 2.93, "neighbours_A": {"Mo": [2.49, 2.49, 2.51, 2.51]}, "next_atom_beyond_those_A": 3.3, "Voronoi_volume_A3": 18.4, "Bader_charge_e": 0.09}, "top_over_its_two_ends_eV": {"r²SCAN": [1.37, 1.9]}, "top_over_the_lowest_form_eV": {"r²SCAN": 2.72}}], "lowest_route_along_[010]": {"hops_in_a_repeat": 6, "repeat_A": {"[010]": 3.2, "[-301]": 0.0}, "highest_hop": 5, "migration_barrier_eV": {"r²SCAN": 1.76, "PBEsol": 1.61, "RPBE": 1.55}}, "lowest_route_along_[-301]": {"hops_in_a_repeat": 18, "repeat_A": {"[010]": 1.6, "[-301]": 6.19}, "highest_hop": 7, "migration_barrier_eV": {"r²SCAN": 2.72, "PBEsol": 2.4, "RPBE": 2.35}}}], "result": {"in the perfect crystal": {"migration_barrier_eV": {"r²SCAN": 0.97, "PBEsol": 0.97, "RPBE": 0.89}}, "along [010]": {"migration_barrier_eV": {"r²SCAN": 1.76, "PBEsol": 1.61, "RPBE": 1.55}}, "along [-301]": {"migration_barrier_eV": {"r²SCAN": 2.72, "PBEsol": 2.4, "RPBE": 2.35}}, "segregation_energy_eV_negative_if_bound": {"r²SCAN": -1.36, "PBEsol": -1.28, "RPBE": -1.22}, "easiest_top_over_the_lowest_state_in_the_perfect_crystal_eV": {"r²SCAN": 0.4, "PBEsol": 0.33, "RPBE": 0.33}, "easiest_direction_less_the_perfect_crystal_eV": {"r²SCAN": 0.8, "PBEsol": 0.63, "RPBE": 0.66}, "agreement": "The methods agree on the sign. In r²SCAN, PBEsol and RPBE the migration barrier is higher along the boundary. They span 0.17 eV, or 21% of the largest.", "with_the_segregation_energy_counted": {"about": "That difference plus the segregation energy is the change in the activation energy of the flux that this defect carries, while it's dilute and in equilibrium with the perfect crystal. A strongly bound one soon fills its sites, and then gains less. Another defect may carry more.", "easiest_direction_less_the_perfect_crystal_eV": {"r²SCAN": -0.57, "PBEsol": -0.65, "RPBE": -0.56}, "agreement": "The methods agree on the sign. In r²SCAN, PBEsol and RPBE that flux has a lower activation energy along the boundary. They span 0.09 eV, or 14% of the largest."}, "log10_rates": {"about": "The common logarithm of (kT/h) exp(−E/kT), per second, with that migration barrier as E. The prefactor is assumed, and entropies and correlation are left out, so it may be off by a few powers of ten. It's for a defect that is already there.", "at_100_C": {"easiest direction": {"r²SCAN": -10.9, "PBEsol": -8.9, "RPBE": -8.0, "spread": 2.9}, "perfect crystal": {"r²SCAN": -0.2, "PBEsol": -0.2, "RPBE": 0.9, "spread": 1.1}}, "at_400_C": {"easiest direction": {"r²SCAN": -0.0, "PBEsol": 1.1, "RPBE": 1.5, "spread": 1.5}, "perfect crystal": {"r²SCAN": 5.9, "PBEsol": 5.9, "RPBE": 6.5, "spread": 0.6}}}}, "structures": {"of": "Sb in place of Si, with one Si vacancy, at the boundary, relaxed in r²SCAN", "cell_A": [[8.0044, 6.1925, 0.0], [-8.0044, 6.1925, 0.0], [0.0, 0.0, 24.2458]], "boundary_at_z_A": 12.12, "symbols": "Mo Mo Mo Mo Mo Si Si Si Si Si Si Si Si Si Si Mo Mo Mo Mo Mo Mo Mo Mo Mo Mo Mo Mo Mo Mo Mo Mo Mo Mo Mo Mo Mo Mo Mo Mo Mo Mo Mo Mo Mo Mo Mo Mo Mo Mo Mo Mo Mo Mo Mo Mo Mo Mo Mo Mo Mo Mo Mo Mo Mo Mo Mo Mo Mo Mo Mo Si Si Si Si Si Si Si Si Si Si Si Si Si Si Si Si Si Si Si Si Si Si Si Si Si Si Si Si Si Si Si Si Si Si Si Si Si Si Si Si Si Si Si Si Si Si Si Si Si Si Si Si Si Si Si Si Si Si Si Si Si Si Si Si Si Si Si Si Si Si Si Si Si Si Si Si Si Si Si Si Si Si Si Si Si Si Si Si Si Si Si Si Si Si Si Si Si Si Si Si Si Si Si Si Si Si Si Si Sb", "lowest_form_A": [[-2.4, 10.54, 0.0], [0.8, 10.54, 0.0], [2.4, 4.34, 0.0], [4.0, 10.54, 0.0], [7.2, 10.54, 0.0], [-2.4, 6.36, 0.0], [-4.0, 8.53, 0.0], [0.8, 6.36, 0.0], [-0.8, 8.53, 0.0], [2.4, 0.17, 0.0], [0.8, 2.33, 0.0], [4.0, 6.36, 0.0], [2.4, 8.53, 0.0], [7.2, 6.36, 0.0], [5.6, 8.53, 0.0], [-2.38, 8.06, 2.02], [-0.79, 11.78, 4.04], [-3.99, 9.3, 6.05], [-4.0, 6.82, 8.08], [-2.31, 10.6, 10.05], [-2.34, 7.99, 12.18], [-2.36, 10.54, 14.19], [-4.01, 6.82, 16.17], [-0.81, 9.29, 18.19], [-0.81, 11.77, 20.21], [-2.43, 8.05, 22.23], [0.83, 8.06, 2.02], [2.41, 11.78, 4.04], [-0.78, 9.3, 6.05], [-0.79, 6.82, 8.08], [0.81, 10.53, 10.11], [0.81, 8.06, 12.13], [0.8, 10.53, 14.14], [-0.8, 6.8, 16.18], [2.39, 9.29, 18.19], [2.39, 11.77, 20.21], [0.78, 8.05, 22.23], [2.42, 1.87, 2.02], [4.01, 5.59, 4.04], [0.8, 3.11, 6.05], [0.81, 0.63, 8.08], [2.32, 4.41, 10.06], [2.34, 1.8, 12.18], [2.36, 4.35, 14.19], [0.79, 0.61, 16.18], [3.99, 3.1, 18.2], [3.99, 5.58, 20.21], [2.38, 1.86, 22.23], [4.03, 8.06, 2.02], [5.61, 11.78, 4.04], [2.41, 9.3, 6.06], [2.41, 6.83, 8.08], [4.01, 10.54, 10.11], [4.0, 8.07, 12.13], [4.0, 10.53, 14.15], [2.4, 6.81, 16.17], [5.59, 9.29, 18.19], [5.59, 11.77, 20.21], [3.98, 8.05, 22.23], [7.23, 8.06, 2.02], [8.82, 11.78, 4.04], [5.61, 9.3, 6.06], [5.61, 6.83, 8.08], [7.2, 10.53, 10.12], [7.19, 8.06, 12.13], [7.2, 10.53, 14.14], [5.59, 6.81, 16.17], [8.79, 9.29, 18.19], [8.8, 11.77, 20.21], [7.18, 8.05, 22.23], [-0.79, 10.12, 2.02], [-2.39, 12.19, 2.02], [-3.99, 7.64, 4.03], [-2.39, 9.72, 4.05], [-2.39, 11.36, 6.05], [-2.4, 7.24, 6.08], [-2.34, 8.91, 8.02], [-0.79, 10.97, 8.1], [-2.35, 6.35, 10.14], [-2.42, 12.22, 12.13], [-0.84, 10.05, 12.14], [-4.0, 8.55, 14.07], [-2.41, 6.4, 14.16], [-0.82, 10.94, 16.14], [-2.42, 8.87, 16.17], [-2.41, 7.24, 18.17], [-2.41, 11.34, 18.2], [-2.41, 9.71, 20.19], [-4.01, 7.63, 20.22], [-2.41, 12.19, 22.23], [-0.81, 10.11, 22.22], [2.41, 10.12, 2.02], [0.81, 12.19, 2.02], [-0.79, 7.64, 4.03], [0.82, 9.73, 4.05], [0.81, 11.36, 6.05], [0.81, 7.25, 6.08], [0.82, 8.88, 8.07], [2.41, 10.96, 8.1], [0.79, 6.42, 10.12], [-0.79, 8.48, 10.12], [0.79, 12.23, 12.15], [2.4, 10.06, 12.13], [-0.8, 8.48, 14.17], [0.8, 6.39, 14.14], [2.39, 10.95, 16.15], [0.8, 8.86, 16.18], [0.79, 7.23, 18.17], [0.79, 11.34, 18.2], [0.79, 9.71, 20.19], [-0.81, 7.63, 20.22], [0.79, 12.19, 22.23], [2.39, 10.11, 22.22], [4.01, 3.92, 2.02], [2.41, 6.0, 2.02], [0.81, 1.44, 4.03], [2.41, 3.53, 4.05], [2.41, 5.17, 6.05], [2.41, 1.05, 6.08], [2.35, 2.72, 8.02], [4.01, 4.78, 8.1], [2.36, 0.16, 10.14], [0.8, 2.29, 10.12], [2.42, 6.03, 12.13], [0.8, 2.28, 14.17], [2.4, 0.21, 14.16], [4.0, 4.74, 16.14], [2.4, 2.68, 16.17], [2.39, 1.04, 18.17], [2.39, 5.15, 18.2], [2.39, 3.52, 20.19], [0.79, 1.44, 20.22], [2.39, 5.99, 22.23], [3.99, 3.92, 22.22], [5.61, 10.12, 2.02], [4.01, 12.19, 2.02], [2.41, 7.64, 4.03], [4.01, 9.72, 4.05], [4.01, 11.36, 6.05], [4.01, 7.25, 6.08], [4.01, 8.88, 8.08], [5.61, 10.96, 8.1], [4.01, 6.36, 10.15], [2.41, 8.47, 10.11], [4.0, 12.22, 12.15], [5.61, 10.06, 12.13], [2.41, 8.46, 14.15], [4.0, 6.33, 14.1], [5.6, 10.95, 16.15], [4.0, 8.86, 16.18], [3.99, 7.23, 18.17], [3.99, 11.35, 18.2], [3.99, 9.72, 20.19], [2.39, 7.63, 20.22], [3.99, 12.19, 22.23], [5.59, 10.11, 22.22], [8.82, 10.12, 2.02], [7.22, 12.19, 2.02], [5.61, 7.64, 4.03], [7.21, 9.73, 4.05], [7.21, 11.36, 6.05], [7.21, 7.25, 6.08], [7.2, 8.88, 8.07], [8.81, 10.97, 8.1], [7.22, 6.42, 10.12], [5.6, 8.47, 10.11], [7.21, 12.23, 12.15], [8.84, 10.05, 12.14], [5.59, 8.47, 14.15], [7.2, 6.39, 14.14], [8.82, 10.94, 16.14], [7.19, 8.86, 16.18], [7.19, 7.23, 18.17], [7.2, 11.34, 18.2], [7.19, 9.71, 20.19], [5.59, 7.63, 20.22], [7.19, 12.19, 22.23], [8.79, 10.11, 22.22], [-4.0, 8.58, 10.21]], "top_of_the_easiest_route_A": [[-2.4, 10.54, 0.0], [0.8, 10.54, 0.0], [2.4, 4.34, 0.0], [4.0, 10.54, 0.0], [7.2, 10.54, 0.0], [-2.4, 6.36, 0.0], [-4.0, 8.53, 0.0], [0.8, 6.36, 0.0], [-0.8, 8.53, 0.0], [2.4, 0.17, 0.0], [0.8, 2.33, 0.0], [4.0, 6.36, 0.0], [2.4, 8.53, 0.0], [7.2, 6.36, 0.0], [5.6, 8.53, 0.0], [-2.39, 8.05, 2.01], [-0.8, 11.77, 4.02], [-4.01, 9.29, 6.03], [-4.0, 6.82, 8.07], [-2.43, 10.48, 10.04], [-2.39, 8.07, 12.14], [-2.39, 10.53, 14.19], [-4.0, 6.82, 16.18], [-0.8, 9.3, 18.2], [-0.8, 11.78, 20.22], [-2.41, 8.06, 22.23], [0.81, 8.05, 2.01], [2.4, 11.77, 4.03], [-0.8, 9.3, 6.05], [-0.81, 6.82, 8.06], [0.82, 10.5, 10.1], [0.8, 8.06, 12.13], [0.81, 10.55, 14.17], [-0.8, 6.82, 16.18], [2.4, 9.3, 18.2], [2.4, 11.78, 20.22], [0.79, 8.06, 22.23], [2.41, 1.86, 2.01], [4.0, 5.58, 4.02], [0.8, 3.1, 6.06], [0.81, 0.63, 8.08], [2.43, 4.37, 10.09], [2.42, 1.88, 12.13], [2.41, 4.36, 14.16], [0.82, 0.63, 16.19], [4.0, 3.11, 18.2], [4.0, 5.59, 20.22], [2.39, 1.86, 22.23], [4.01, 8.05, 2.01], [5.6, 11.78, 4.03], [2.41, 9.3, 6.05], [2.38, 6.82, 8.05], [3.96, 10.62, 10.12], [3.93, 8.1, 12.18], [4.01, 10.55, 14.15], [2.39, 6.82, 16.19], [5.6, 9.3, 18.2], [5.6, 11.78, 20.22], [3.99, 8.06, 22.23], [7.21, 8.05, 2.01], [8.8, 11.77, 4.03], [5.6, 9.3, 6.04], [5.58, 6.79, 7.99], [7.27, 10.6, 10.11], [7.28, 8.13, 12.19], [7.2, 10.55, 14.16], [5.61, 6.82, 16.18], [8.81, 9.3, 18.2], [8.8, 11.78, 20.22], [7.2, 8.06, 22.23], [-0.8, 10.11, 2.02], [-2.4, 12.19, 2.02], [-4.0, 7.63, 4.03], [-2.4, 9.72, 4.05], [-2.4, 11.34, 6.04], [-2.4, 7.23, 6.07], [-2.4, 8.88, 8.05], [-0.79, 10.97, 8.15], [-2.4, 6.4, 10.11], [-3.98, 8.48, 10.08], [-0.74, 10.04, 12.1], [-3.99, 8.49, 14.16], [-2.4, 6.4, 14.13], [-0.8, 10.96, 16.17], [-2.4, 8.88, 16.19], [-2.4, 7.24, 18.18], [-2.4, 11.36, 18.21], [-2.4, 9.72, 20.2], [-4.0, 7.64, 20.22], [-2.4, 12.19, 22.23], [-0.8, 10.11, 22.23], [2.4, 10.11, 2.02], [0.8, 12.19, 2.02], [-0.8, 7.63, 4.03], [0.81, 9.72, 4.06], [0.79, 11.35, 6.06], [0.79, 7.24, 6.07], [0.81, 8.88, 8.07], [2.4, 10.95, 8.09], [0.79, 6.41, 10.1], [-0.8, 8.48, 10.08], [0.78, 12.24, 12.09], [2.38, 10.09, 12.13], [-0.8, 8.49, 14.15], [0.8, 6.41, 14.14], [2.41, 10.96, 16.16], [0.8, 8.88, 16.18], [0.8, 7.25, 18.18], [0.8, 11.36, 18.21], [0.8, 9.72, 20.2], [-0.8, 7.64, 20.22], [0.8, 12.19, 22.23], [2.4, 10.11, 22.23], [4.0, 3.92, 2.02], [2.4, 6.0, 2.02], [0.8, 1.44, 4.03], [2.4, 3.52, 4.05], [2.4, 5.16, 6.04], [2.4, 1.04, 6.07], [2.41, 2.68, 8.06], [4.0, 4.76, 8.07], [2.39, 0.2, 10.11], [0.91, 2.35, 10.12], [2.41, 6.05, 12.11], [3.97, 3.83, 12.12], [0.83, 2.3, 14.16], [2.4, 0.21, 14.13], [4.01, 4.77, 16.17], [2.41, 2.69, 16.19], [2.41, 1.06, 18.18], [2.4, 5.16, 18.21], [2.4, 3.53, 20.2], [0.8, 1.44, 20.22], [2.4, 6.0, 22.23], [4.0, 3.92, 22.23], [5.61, 10.11, 2.02], [4.0, 12.19, 2.02], [2.4, 7.63, 4.02], [4.0, 9.72, 4.05], [4.01, 11.34, 6.06], [3.98, 7.25, 6.05], [4.06, 8.86, 8.13], [5.59, 10.93, 8.14], [4.0, 6.55, 9.98], [2.42, 8.52, 10.1], [4.01, 12.25, 12.12], [5.6, 9.99, 12.02], [2.4, 8.48, 14.14], [3.95, 6.44, 14.2], [5.6, 10.96, 16.15], [4.0, 8.88, 16.18], [4.0, 7.25, 18.18], [4.0, 11.36, 18.2], [4.0, 9.72, 20.2], [2.4, 7.64, 20.22], [4.0, 12.19, 22.23], [5.6, 10.11, 22.23], [8.81, 10.11, 2.02], [7.21, 12.19, 2.02], [5.6, 7.63, 4.03], [7.2, 9.72, 4.05], [7.19, 11.35, 6.05], [7.21, 7.24, 6.06], [7.14, 8.91, 8.06], [8.81, 10.97, 8.08], [6.98, 7.19, 9.88], [7.21, 12.24, 12.12], [8.83, 10.12, 12.13], [5.6, 8.5, 14.14], [7.28, 6.44, 14.22], [8.8, 10.96, 16.16], [7.2, 8.88, 16.18], [7.21, 7.25, 18.18], [7.2, 11.36, 18.2], [7.2, 9.72, 20.2], [5.6, 7.64, 20.22], [7.2, 12.19, 22.23], [8.8, 10.11, 22.23], [-2.36, 12.26, 12.05]]}, "run_times": ["search for forms and paths on the learned potential PET-MAD (179 atoms): 1,025 s on 16 vCPUs (Intel Xeon).", "r²SCAN relaxations of forms, paths and saddles in the DFT code, 19 runs (179 atoms): 15 to 170 s each on one H100.", "force constants on the learned potential PET-MAD, from which DFT's optimiser starts, 16 runs (179 atoms): 46 to 650 s each on 8 vCPUs (AMD EPYC, Intel Xeon).", "search for forms and paths on the learned potential PET-MAD, 16 runs (80 to 179 atoms): 2 to 422 s each on 8 vCPUs (AMD EPYC, Intel Xeon).", "r²SCAN single point, with a search for lower electronic states, in the DFT code, 16 runs (179 to 432 atoms): 31 to 69 s each on one H100.", "PBEsol stresses of the perfect crystal, for its lattice, in the DFT code (3 atoms): 20 s on 16 vCPUs (AMD EPYC).", "PBEsol single point, with a search for lower electronic states, in the DFT code, 6 runs (179 to 432 atoms): 17 to 35 s each on one H100.", "RPBE stresses of the perfect crystal, for its lattice, in the DFT code (3 atoms): 19 s on 16 vCPUs (AMD EPYC).", "RPBE single point, with a search for lower electronic states, in the DFT code, 6 runs (179 to 432 atoms): 18 to 32 s each on one H100.", "r²SCAN single point, with a search for lower electronic states, in the DFT code (180 atoms): 566 s on 16 vCPUs (AMD EPYC).", "PBEsol single point, with a search for lower electronic states, in the DFT code (180 atoms): 156 s on 16 vCPUs (AMD EPYC).", "RPBE single point, with a search for lower electronic states, in the DFT code (180 atoms): 185 s on 16 vCPUs (AMD EPYC).", "r²SCAN relaxations of forms, paths and saddles in the DFT code, 4 runs (80 atoms): 147 to 404 s each on 8 vCPUs (AMD EPYC 9755, Intel Xeon Platinum 8488C).", "r²SCAN single point, with a search for lower electronic states, in the DFT code, 7 runs (80 to 81 atoms): 231 to 679 s each on 8 vCPUs (AMD EPYC, AMD EPYC 9755, Intel Xeon).", "PBEsol single point, with a search for lower electronic states, in the DFT code, 4 runs (80 to 81 atoms): 78 to 181 s each on 8 vCPUs (AMD EPYC, AMD EPYC 9755).", "RPBE single point, with a search for lower electronic states, in the DFT code, 4 runs (80 to 81 atoms): 99 to 169 s each on 8 vCPUs (AMD EPYC, AMD EPYC 9755).", "r²SCAN relaxation (80 atoms): 69 s on 8 vCPUs (AMD EPYC 9755).", "rev-vdW-DF2 stresses of the perfect crystal, for its lattice, in the DFT code (3 atoms): 36 s on 16 vCPUs (Intel Xeon).", "rev-vdW-DF2 single point, with a search for lower electronic states, in the DFT code, 2 runs (80 to 81 atoms): 112 to 171 s each on 8 vCPUs (AMD EPYC, AMD EPYC 9755).", "r²SCAN relaxation (431 atoms): 15 s on one H100.", "rev-vdW-DF2 single point, with a search for lower electronic states, in the DFT code, 2 runs (431 to 432 atoms): 26 to 34 s each on one H100."]}